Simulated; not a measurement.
{"series": "Defects on a site of O in zircon-type HfSiO4, at the charge 0", "what_changes": "the guest", "about": "These values are gathered from the members' own records, and the series may have further members that aren't given here. A pair of members is compared in the methods that have both. The methods disagree on it if two put it in opposite orders, each by more than any stated margin, and it's otherwise too close to tell if one is within that margin. Signs are counted likewise. A percentage is null where the mean size is within the margin. Agreement between methods doesn't show that they're right.", "quantities": [{"quantity": "the relaxation volume, in Å³", "methods_and_checks": ["Plane-wave PAW DFT, from supercells' stresses, with each method on its own lattice. Against measurements, and as a share of their mean size, HSE06 missed the volumes of 12 dopants in Si, Ge, GaAs and diamond by 20% on average, the pressure shifts of 16 levels in Si, Ge, GaAs and InP by 19%, and the traceless dipoles of 6 defects in Si and diamond by 26%, with every clear sign right. Most of those levels' shifts are largely the band's own. No other host was checked, and so no oxide or nitride."], "members": [{"member": "N on a site of O", "HSE06": 2.6, "DD-r²SCAN": 2.6, "r²SCAN": 2.5}, {"member": "a vacancy of O", "HSE06": -3.3, "DD-r²SCAN": -3.3, "r²SCAN": -3.3}], "agreement": {"margin": 0.7, "all methods": {"on_each_member's_sign": {"agree": 2, "disagree": 0}, "on_each_pair's_order": {"agree": 1, "disagree": 0}}, "DD-r²SCAN against HSE06": {"on_each_member's_sign": {"agree": 2, "disagree": 0}, "on_each_pair's_order": {"agree": 1, "disagree": 0}, "mean_difference": 0.0, "mean_absolute_difference_as_percent_of_the_mean_size": 0.0, "mean_absolute_difference_in_changes_between_members_as_percent_of_their_mean_size": 0.0}, "r²SCAN against HSE06": {"on_each_member's_sign": {"agree": 2, "disagree": 0}, "on_each_pair's_order": {"agree": 1, "disagree": 0}, "mean_difference": -0.05, "mean_absolute_difference_as_percent_of_the_mean_size": 1.7, "mean_absolute_difference_in_changes_between_members_as_percent_of_their_mean_size": 1.7}}}]}